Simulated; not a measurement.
{"film": "amorphous InGaZnO₄ (cooled at 3 K/ps)", "defect": "an added N₂ molecule", "method": "Plane-wave PAW DFT in our DFT code, at the one k-point (¼, ¼, ¼) and at the film's own fixed lattice. r²SCAN found the structures, with the middle of a smooth cutoff at 330 eV in the searches and then at 540 eV. HSE06, DD-PBE0 and HISS are single points at those structures, at 510 eV. DD-PBE0 has 1/ε∞ = 0.275 of exact exchange, by the film's calculated ε∞, and HISS is a double range-separated hybrid. An even number of electrons was relaxed without spin, and then tested for a lower magnetic state in r²SCAN, but not in the hybrids. \"HSE06, relaxed\" is no single point, but has each structure converged again in HSE06. At each charge DFT relaxed starting structures about the site. Where a first round of those gave a form of the wanted sort, with an even number of electrons, a learned potential proposed more. The lowest form of that sort was taken, which needn't be the lowest in the cell. Where hops were searched, it then settled, step by step, into any lower minimum that it reaches with its charge kept, either over less than 0.2 eV or, if that minimum is no hop away, by a way no higher than its lowest hop. The film wasn't annealed about it. Only whole, neutral N₂ was searched. The first starts lay within about 3.5 Å of the chosen O, and were followed wherever they relaxed to. No dispersion correction was added, which would lower a molecule's energy in the film. Its turning and rattling are treated as harmonic vibrations, which is crude in a wide void. A hop moves the defect by over 1.5 Å, or changes which anions are bonded to each other. It keeps its charge all the way, and in r²SCAN has a barrier back of at least 0.15 eV. Ways on which the charge leaves for a band weren't aimed at, and don't count. A hop may only cross the void that it's in, and leaving that can take several times as much, so the lowest doesn't show how mobile it is. It starts beside its cell's widest void, so the barriers to leaving that are probably higher than those between narrower places. A hop's barrier is r²SCAN's highest saddle over the start, with no zero-point energy or correction for images. Where it has several, those within 0.1 eV of that one were tested too, and some lower ones, as where its prefactor is large. Its rate adds the waiting time over any of them that lengthens the wait by a quarter or more in some method. An untested one may still be the slowest. A rate is along that one way, and counts no time in any minimum but the start. A hop's end may fall further. A single hop may be undone, so these aren't the activation energies of diffusion. Rates are from harmonic transition-state theory with quantum modes and no thermal expansion, times Skodje and Truhlar's tunnelling factor for a parabolic barrier. A prefactor is one saddle's rate divided by exp(−barrier/kT), so it includes the zero-point energy, which the barrier leaves out. Every method's rate has r²SCAN's prefactor, in which any other mode within 15 cm⁻¹ of zero counts as 15. A hop is a site's lowest of its sort in r²SCAN, even where the defect would sooner ionise. A site has no value where none of that sort was converged, and may have none where its search suggests a lower one, so those that have one needn't be typical. Nor has it one in a method in which the hop is shallow, with a filled level at its start or a counted saddle over the conduction edge or within 0.3 eV of it. Of a site's hops that end with the same sort of bonds among anions, only the lowest counts, and none does where a lower way was left unjoined. Two sites that lead to one form and hop count once. Each quantity is over the sites that have it in all the methods shown, if there are at least four, and a method that lacks over a fifth of its sites isn't shown. Any groups are by the metals about the defect's anion at the start.", "film's_making": "The film is modelled by 8 cubic, periodic and stoichiometric cells of 168 atoms, with no surface and no hydrogen of their own. A learned potential cooled each from a melt, at 3 K/ps from 1,900 to 700 K, at no pressure. r²SCAN relaxed the cells to zero pressure, though a cube keeps a shear stress of about 1 GPa, and aged them: it put a vacancy (neutral, and +2) or a proton at each O, or a hydride beside each metal atom, relaxed, undid that and relaxed again, and kept any form that was over 0.04 eV lower with no O–O or metal–metal bond. A wider search can still find lower ones. A sputtered or ALD film isn't made so, and its structure may differ.", "known_errors": {"hops": "At 14 sites of seven such defects in two compositions, r²SCAN's search was repeated with about twice the starts and paths. Two, of F and Cl in an O's place, found lower starts and hadn't ended. Of the others' 14 lowest barriers, eight stayed within 0.05 eV, and six fell, by 3 to 23%, so a lower hop is often missed. Converged again in cells four times as large, in r²SCAN at the lower cutoff, 13 barriers moved by 0.06 eV (root mean square; 4% of their mean), and one of them by about 20%. Another, which moves 26 atoms, didn't converge there. At the same structures, 94 r²SCAN barriers, none of them O₂'s, differed in VASP by 0.05 eV (root mean square; 4% of their mean), and the oxide ion's by 9%. Against the RPA at the same structures, 131 barriers of F, Cl, N₂ and the oxide ion differed by 8% in r²SCAN, 4% in HSE06, 5% in DD-PBE0 and 14% in HISS (root mean squares, over their mean of 1.3 eV). These defects' prefactors weren't tested, and nor was the harmonic approximation."}, "lab_check": {"hops": "We know of no measured barrier or rate that is surely this defect's, so these values are unchecked."}, "density_g/cm³": 5.88, "sites": "8 in 8 cells, each an O that was chosen beside its cell's widest void", "sites_at_which_a_hop_was_found,_by_charge": {"0": 8}, "the barrier of the lowest hop found at charge 0 (N₂ moves to another place), in eV": {"sites": 8, "mean": {"r²SCAN": 1.69, "HSE06": 1.72, "DD-PBE0": 1.72, "HISS": 1.76, "HSE06, relaxed": 1.71}, "standard_deviation": {"r²SCAN": 0.68, "HSE06": 0.69, "DD-PBE0": 0.69, "HISS": 0.75, "HSE06, relaxed": 0.68}, "least": {"r²SCAN": 0.91, "HSE06": 0.88, "DD-PBE0": 0.87, "HISS": 0.83, "HSE06, relaxed": 0.87}, "most": {"r²SCAN": 2.91, "HSE06": 2.93, "DD-PBE0": 2.95, "HISS": 3.1, "HSE06, relaxed": 2.93}}, "log10 of the rate per second of the lowest hop found at charge 0 (N₂ moves to another place), at 100 °C": {"sites": 8, "mean": {"r²SCAN": -9.9, "HSE06": -10.3, "DD-PBE0": -10.3, "HISS": -10.9, "HSE06, relaxed": -10.2}, "standard_deviation": {"r²SCAN": 9.1, "HSE06": 9.1, "DD-PBE0": 9.1, "HISS": 9.8, "HSE06, relaxed": 9.0}}, "log10 of the rate per second of the lowest hop found at charge 0 (N₂ moves to another place), at 250 °C": {"sites": 8, "mean": {"r²SCAN": -3.3, "HSE06": -3.6, "DD-PBE0": -3.6, "HISS": -4.1, "HSE06, relaxed": -3.6}, "standard_deviation": {"r²SCAN": 6.5, "HSE06": 6.5, "DD-PBE0": 6.5, "HISS": 6.9, "HSE06, relaxed": 6.4}}, "log10 of the rate per second of the lowest hop found at charge 0 (N₂ moves to another place), at 400 °C": {"sites": 8, "mean": {"r²SCAN": 0.3, "HSE06": 0.1, "DD-PBE0": 0.0, "HISS": -0.3, "HSE06, relaxed": 0.1}, "standard_deviation": {"r²SCAN": 5.0, "HSE06": 5.0, "DD-PBE0": 5.0, "HISS": 5.3, "HSE06, relaxed": 5.0}}}